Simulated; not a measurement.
{"reaction": "RhF6 + SiH2I2 → RhF5I + SiH2FI", "what": "Exchange of ligands in the gas: F on Rh changes places with I on the Si of SiH2I2.", "about": "One reaction of two uncharged molecules in the gas. The first is a precursor for atomic layer or chemical vapour deposition, a fragment of one or the product of its earlier exchanges, and the other a co-reactant, etchant, by-product or radical that it may meet. Such reactions run where doses overlap, and are only analogues of those on a surface. The reaction was listed by rule, so the same pair may react faster in another way, and its molecules may never have been made. Each is taken as a monomer, though some, such as BH3 and many of Al's, dimerise. Formulas show which atoms are joined, and no multiple bonds.", "method": {"program": "PySCF 2.15.1, in Gaussian basis sets with density fitting. Elements beyond Kr have scalar-relativistic core potentials, and lighter ones no relativity.", "search": "The learned potential OrbMol-v2 searched each molecule's shapes, conformers and spins. It sought the path from random guesses with the bonds half made, and by drawing the free molecules together, and followed each saddle down on both sides. Isomers of one complex are taken to interconvert freely.", "structures": "The lowest few forms of each molecule and the lowest path's saddles were relaxed in ωB97X-D3(BJ), in def2-TZVP with def2-SVP on C and H. So were that path's intermediates, and the reactants' complex and the deepest one where the potential binds them by over 34 kJ/mol, in one whole spin. That functional also gave the harmonic vibrations (by finite differences), the dipoles, the Mayer bond orders and the Hirshfeld charges, whose free atoms are spherical, spin-restricted Hartree–Fock ones.", "energies": "Single points on those structures in def2-TZVPD, with no counterpoise correction. ωB97M-V is the main method, and each molecule has the spin that is lowest in it. Open shells are unrestricted, and so is a singlet saddle, pair's complex or molecule with a partly filled d shell, where ωB97X-D3(BJ) finds that lower. Those states were tested for stability only in that functional, from which the others start. The d⁰ molecules of Cr, Ru and Os were tested too, unless a doubt says otherwise, but are taken as open shells only where all four functionals prefer that by 8 kJ/mol or more, since exact exchange favours it. Other singlet molecules are restricted and untested. r²SCAN has no exact exchange, and usually puts barriers too low. Spin–orbit coupling is left out, but for the levels of free O, OH and halogen atoms, which are from separate first-order PBE0 runs in our DFT code.", "thermal_terms": "Ideal gases at 1 bar, of rigid rotors with unscaled harmonic vibrations, each in one conformer. The entropy of modes under about 100 cm⁻¹ is damped by Grimme's formula. All the methods share these terms.", "rates": "Transition-state theory from the free reactants over each saddle, with Eckart's tunnelling. That is in series with their meeting, as hard spheres 5 Å across, and with the products' parting, by detailed balance with such a meeting (or for a single product, with its falling apart at kT/h). They're forward rates, in the limit of high pressure, with any complex in a steady state. An error of 10 kJ/mol changes one eightfold at 300 °C. The shared entropies' error can be tenfold too, and isn't in the spread."}, "known_errors": ["Against measurements on small molecules, ωB97M-V missed three of our five marks. Its reaction enthalpies are off by 7 kJ/mol on average (8%) in 27 cases with no transition metal, which passed, and by 20 (24%) in 14 with one, which missed. Its 16 rates of abstraction are off threefold on average, which passed. Its 12 other rates are off twentyfold, and their changes between like cases by 106%, which missed. The worst are its only two of transition metals: Ti(NMe2)4 with NH3 is ten million times too slow, for no known reason, and Fe(CO)4 with H2, which changes spin, 20,000 times too fast. Its 20 activation energies are off by 7 kJ/mol (42%), which missed. In that order CCSD(T), which lacks that Ti case, is off by 6%, 16%, elevenfold, eightfold and 21%. Four more cases have no calculated rate. Nearly all the rates are of silanes and germanes, and none is of Mo, W, Ru, Rh or Ir, nor of an exchange between centres, a silylation, an addition to an oxo or a transfer of O.", "In 47 random cases with a rate, most of them small, a separate search from other random starts gave one over ten times higher in 1 (2%), by 300,000 times, and over ten times lower in 2.", "DFT refines only the potential's lowest saddle for a stage, unless that fails. "], "molecules": {"RhF6": {"spin": "quartet", "reacting_bonds": ["Rh–F 1.81 Å, order 0.90"], "charges_e": ["Rh +1.05"], "dipole_D": 0.0, "symmetry_number": 24}, "SiH2I2": {"spin": "singlet", "reacting_bonds": ["Si–I 2.41 Å, order 1.18"], "charges_e": ["Si +0.24"], "dipole_D": 0.84, "symmetry_number": 2}, "RhF5I": {"spin": "doublet", "other_spins_over_it_kJ_mol": {"quartet": {"ωB97M-V": 0.1, "PW6B95-D3(BJ)": -0.7, "PBE0-D3(BJ)": -1.1, "r²SCAN-D4": -15.2}}, "reacting_bonds": ["Rh–I 2.68 Å, order 0.68"], "charges_e": ["Rh +0.81"], "dipole_D": 6.47, "symmetry_number": 4}, "SiH2FI": {"spin": "singlet", "reacting_bonds": ["Si–F 1.60 Å, order 1.11"], "charges_e": ["Si +0.39"], "dipole_D": 1.24, "symmetry_number": 1}}, "reaction_enthalpy_at_298_K_kJ_mol": {"ωB97M-V": -250.2, "PW6B95-D3(BJ)": -220.5, "PBE0-D3(BJ)": -195.9, "r²SCAN-D4": -139.6, "range": "110.6 kJ/mol, 55% of their mean size", "signs": "agree"}, "of_which_zero_point_kJ_mol": -1.6, "reaction_entropy_at_298_K_J_mol_K": 25.2, "ωB97M-V_reaction_free_energy_at_1_bar_kJ_mol": {"100 °C": -259.4, "200 °C": -261.5, "300 °C": -263.6, "400 °C": -265.7}, "paths": [{"whole_spin": "doublet", "tries": 240, "path": "None was found, which doesn't show that the reaction is slow."}, {"whole_spin": "quartet", "tries": 192, "path": "The lowest found. A lower one may exist.", "stages": [{"no_barrier": "On the potential the free reactants can fall together into an intermediate with no barrier. ωB97X-D3(BJ) single points at 9 places on that approach, from -92 to -229 kJ/mol over those molecules in their lowest spins, show none over 4 kJ/mol, though one between two of them wouldn't show, and that functional and basis tend to bind more than ωB97M-V does."}, {"saddle_between": "an intermediate that of the reacting bonds has only the old Rh–F and the new Si–F and the products' complex, by descents in DFT", "imaginary_mode_cm-1": "86i", "enthalpy_over_the_free_reactants_at_298_K_kJ_mol": {"ωB97M-V": -218.6, "PW6B95-D3(BJ)": -192.0, "PBE0-D3(BJ)": -158.5, "r²SCAN-D4": -112.7, "range": "105.9 kJ/mol, 62% of their mean size", "signs": "agree"}, "of_which_zero_point_kJ_mol": 0.6, "entropy_at_298_K_J_mol_K": -134.8, "parting": ["Rh–F 2.54 Å, order 0.14", "Si–I 4.77 Å, order 0.00"], "forming": ["Rh–I 3.39 Å, order 0.23", "Si–F 1.63 Å, order 0.91"], "charge_on_the_first_reactants_atoms_e": -0.24, "spin_on_them": 2.06, "structure_Å": "Rh 0.00 0.00 0.00; F -1.56 0.88 -0.20; F 0.72 0.47 -1.58; F -0.80 -1.49 -0.81; F -0.35 -0.69 1.62; F 1.60 -1.96 -0.19; F 0.67 1.55 0.79; I 3.14 0.41 1.22; Si 1.10 -3.36 -0.87; H 0.03 -3.93 -0.04; H 0.77 -3.10 -2.28; I 3.02 -4.81 -0.78"}], "lowest_complexes_found": [{"what": "an intermediate that of the reacting bonds has only the old Rh–F and the new Si–F", "enthalpy_over_the_free_reactants_at_298_K_kJ_mol": {"ωB97M-V": -344.7, "PW6B95-D3(BJ)": -292.0, "PBE0-D3(BJ)": -244.9, "r²SCAN-D4": -161.9, "range": "182.8 kJ/mol, 70% of their mean size", "signs": "agree"}, "entropy_at_298_K_J_mol_K": -126.8, "parting": ["Rh–F 2.15 Å, order 0.22", "Si–I 6.13 Å, order 0.00"], "forming": ["Rh–I 3.36 Å, order 0.03", "Si–F 1.66 Å, order 0.83"], "other_bonds_between_the_two": ["F–I 2.45 Å, order 0.27", "F–I 2.44 Å, order 0.28"], "charge_on_the_first_reactants_atoms_e": -0.68, "spin_on_them": 1.37}]}], "rates": {"whole_spin": "quartet", "caution": "Some of these results are doubtful; see the notes after them.", "°C": [100, 200, 300, 400], "log10_rate_constant_cm3_per_molecule_and_s": {"ωB97M-V": [-9.7, -9.6, -9.6, -9.6], "PW6B95-D3(BJ)": [-9.7, -9.6, -9.6, -9.6], "PBE0-D3(BJ)": [-9.7, -9.6, -9.6, -9.6], "r²SCAN-D4": [-9.7, -9.6, -9.6, -9.6], "range": [0.0, 0.0, 0.0, 0.0]}, "ωB97M-V_log10_chance_per_collision": [0.0, 0.0, 0.0, 0.0], "ωB97M-V_limited_at_300_°C_by": "the reactants' meeting, so this is only a ceiling, and the need to line up can make the real rate far lower", "ωB97M-V_tunnelling_factor_at_the_highest_saddle": [1.0, 1.0, 1.0, 1.0], "notes_on_the_results": {"caution": ["The doublet path has no rate, and may lie lower."]}}, "doubts": ["Some of these results are doubtful; see the notes after them."], "notes_on_the_results": {"doubts": ["RhF5I mixes spins (⟨S²⟩ is 1.77 in ωB97M-V, for 0.75), so one determinant describes it poorly, and nothing was projected out.", "RhF5I is lower as a quartet in r²SCAN-D4 (15 kJ/mol), but every method's values are for the doublet.", "The rate is the quartet path's, which the products in their lowest spins can reach only by a change of spin. That crossing wasn't calculated, and can make it far slower, unless they can first form in that spin at little cost.", "Its highest saddle lies below the free reactants in electronic energy, where transition-state theory overstates the rate.", "The doublet path has no rate, and may lie lower."]}, "run_times": ["search over shapes, conformers and spins, with the learned potential OrbMol-v2, 4 runs (5 to 7 atoms): 8 to 31 s each on 4 vCPUs (AMD EPYC, Intel Xeon).", "ωB97X-D3(BJ) relaxations and vibrations, and single points in four functionals, in PySCF, 2 runs (7 atoms): 8,030 to 8,356 s each on 16 vCPUs (AMD EPYC).", "ωB97X-D3(BJ) relaxations and vibrations, and single points in four functionals, in PySCF, 2 runs (5 atoms): 83 to 118 s each on 4 vCPUs (AMD EPYC, Intel Xeon).", "search for a reaction's path, with the learned potential OrbMol-v2, 4 runs (12 atoms): 190 to 357 s each on 16 vCPUs (AMD EPYC, Intel Xeon).", "ωB97X-D3(BJ) single points along a path, in PySCF (12 atoms): 4,197 s on 16 vCPUs (AMD EPYC).", "ωB97X-D3(BJ) saddle search and vibrations, and single points in four functionals, in PySCF (12 atoms): 11,034 s on 16 vCPUs (AMD EPYC).", "ωB97X-D3(BJ) relaxation of a complex, its vibrations, and single points in four functionals, in PySCF (12 atoms): 5,398 s on 16 vCPUs (AMD EPYC).", "ωB97X-D3(BJ) relaxation of a complex, in PySCF (12 atoms): 3,345 s on 16 vCPUs (AMD EPYC)."]}